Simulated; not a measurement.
{"series": "Adsorption of the chlorosilanes on Si₀.₅Ge₀.₅(100)-(2×1), with one Cl on each dimer atom", "what_changes": "the number of Cl", "about": "These values are gathered from the members' own records, and the series may have further members that aren't given here. A pair of members is compared in the methods that have both. The methods disagree on it if two put it in opposite orders, each by more than any stated margin, and it's otherwise too close to tell if one is within that margin. Signs are counted likewise. A percentage is null where the mean size is within the margin. Agreement between methods doesn't show that they're right.", "quantities": [{"quantity": "adsorption energy, in eV", "methods_and_checks": ["Plane-wave PAW DFT, with one adsorbate in a periodic slab's cell. A learned potential proposed the poses, r²SCAN+rVV10 relaxed the best, and the other functionals took its lowest structure, which they relaxed again on metals and left as it was elsewhere, so another form may be lower in them. Each value is for the lowest structure found in which the adsorbate stays whole, counted from the clean slab and the free adsorbate, and is negative for binding. A member that reacted in every start, or in effect in its lowest structure, is missing. Reactions weren't searched for and no barrier was calculated, so a member with no remark on a lower product may be only metastable too. Members can also differ in their cell, as each one's coverage shows, and unlike surfaces in their slab's thickness and in how fully they're ended."], "members": [{"member": "SiH4", "note": "0.8 per nm²; no bond to the surface; its class is unchecked against measurements", "r²SCAN+rVV10": -0.14, "rev-vdW-DF2": -0.13, "RPBE-D3": -0.13, "HSE06-D3": -0.18, "ωB97M-V": -0.16}, {"member": "SiH2Cl2", "note": "0.8 per nm²; no bond to the surface; its class is unchecked against measurements", "r²SCAN+rVV10": -0.24, "rev-vdW-DF2": -0.22, "RPBE-D3": -0.23, "HSE06-D3": -0.32, "ωB97M-V": -0.29}, {"member": "SiHCl3", "note": "0.8 per nm²; no bond to the surface; its class is unchecked against measurements", "r²SCAN+rVV10": -0.28, "rev-vdW-DF2": -0.25, "RPBE-D3": -0.26, "HSE06-D3": -0.36, "ωB97M-V": -0.32}, {"member": "SiCl4", "note": "0.8 per nm²; no bond to the surface; its class is unchecked against measurements", "r²SCAN+rVV10": -0.29, "rev-vdW-DF2": -0.26, "RPBE-D3": -0.26, "HSE06-D3": -0.36, "ωB97M-V": -0.32}], "agreement": {"margin": 0.05, "all methods": {"on_each_member's_sign": {"agree": 4, "disagree": 0}, "on_each_pair's_order": {"agree": 3, "disagree": 0, "too_close_to_tell": 3}}, "rev-vdW-DF2 against r²SCAN+rVV10": {"on_each_member's_sign": {"agree": 4, "disagree": 0}, "on_each_pair's_order": {"agree": 3, "disagree": 0, "too_close_to_tell": 3}, "mean_difference": 0.0225, "mean_absolute_difference_as_percent_of_the_mean_size": 9.5, "mean_absolute_difference_in_changes_between_members_as_percent_of_their_mean_size": 14.3}, "RPBE-D3 against r²SCAN+rVV10": {"on_each_member's_sign": {"agree": 4, "disagree": 0}, "on_each_pair's_order": {"agree": 3, "disagree": 0, "too_close_to_tell": 3}, "mean_difference": 0.0175, "mean_absolute_difference_as_percent_of_the_mean_size": 7.4, "mean_absolute_difference_in_changes_between_members_as_percent_of_their_mean_size": 14.3}, "HSE06-D3 against r²SCAN+rVV10": {"on_each_member's_sign": {"agree": 4, "disagree": 0}, "on_each_pair's_order": {"agree": 3, "disagree": 0, "too_close_to_tell": 3}, "mean_difference": -0.0675, "mean_absolute_difference_as_percent_of_the_mean_size": 28.4, "mean_absolute_difference_in_changes_between_members_as_percent_of_their_mean_size": 26.5}, "ωB97M-V against r²SCAN+rVV10": {"on_each_member's_sign": {"agree": 4, "disagree": 0}, "on_each_pair's_order": {"agree": 3, "disagree": 0, "too_close_to_tell": 3}, "mean_difference": -0.035, "mean_absolute_difference_as_percent_of_the_mean_size": 14.7, "mean_absolute_difference_in_changes_between_members_as_percent_of_their_mean_size": 20.4}}}]}